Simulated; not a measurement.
{"formula": "Y2Pd2O5", "space_group": "P4_2/m", "property": "effective masses", "method": {"name": "r²SCAN without spin–orbit coupling or phonons, as the bare bands' conductivity masses, averaged over each edge's carriers at 300 K", "program": "The DFT code and BoltzTraP2 26.3.1"}, "notes": ["A carrier's mass is the harmonic mean over directions.", "The distance to the next band is the least at one k-point, among the states within 0.1 eV of the edge.", "The remaining notes are on the crystal's structure and ground state.", "In our tests on compounds of Rh, Ir, Pd, Pt or Au with oxygen or a halogen, the gap in r²SCAN was typically 30 to 50% narrower than HSE06's, which may itself be too wide."], "caution": "Some of these results are doubtful; see the notes after them.", "values": {"electron_mass_mₑ": 1.7, "electron_masses_by_direction_mₑ": {"in the ab plane": 2.0, "along c": 1.3}, "electron_density_of_states_mass_mₑ": 1.6, "effective_density_of_conduction_states_at_300_K_per_cm3": 5.2e+19, "conduction_bottom_at": "Γ", "distance_to_the_next_conduction_band_eV": 0.98, "hole_mass_mₑ": 3.3, "hole_masses_by_direction_mₑ": {"in the ab plane": 3.1, "along c": 3.6}, "hole_density_of_states_mass_mₑ": 4.9, "effective_density_of_valence_states_at_300_K_per_cm3": 2.7e+20, "valence_top_at": "X", "distance_to_the_next_valence_band_eV": 0.09}, "structure": {"cell": {"a": 6.405, "c": 5.465}, "sites": [["Y", "4j", 0.1028, 0.2557, 0], ["Pd", "4j", 0.4046, 0.703, 0], ["O", "2e", 0, 0, 0.25], ["O", "8k", 0.1891, 0.6064, 0.2415]], "relaxed_in": "r²SCAN", "starting_structure": "a guess, made by putting other elements into another crystal's structure, and relaxing or resizing it with learned potentials"}, "ground_state": {"method": "r²SCAN", "program": "dft", "energy_above_hull_meV_per_atom": 3, "magnetic_order": "none"}, "notes_on_the_results": {"notes": ["The gap of these bands, 1.56 eV, is well under HSE06's with spin–orbit coupling, 2.98, so their edges may be other states than the real ones, or have other shapes."], "on_the_method": {"known_error": "We have no test on bands as narrow as its holes', whose masses depend strongly on the functional, and whose real carriers often hop as small polarons."}}, "run_times": {"this_property": ["r²SCAN single point with band energies (18 atoms, 48 k-points, bands at 42 k-points): 14 s on 4 vCPUs (AMD EPYC).", "r²SCAN single point with band energies, 4 runs (18 atoms, 48 k-points): from 10 s (bands at 142 k-points) to 20 s (bands at 320 k-points) on 16 vCPUs (AMD EPYC), summing to 63 s.", "BoltzTraP2, band interpolation and Boltzmann transport (18 atoms, 6 bands, 425 irreducible k-points): 4 s on 4 vCPUs (AMD EPYC).", "Together these used 18 vCPU-minutes."]}}